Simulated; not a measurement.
{"series": "Pairs of Hf on a site of In with a defect on a site of In in bixbyite In2O3, at the charge 0", "what_changes": "the partner", "about": "These values are gathered from the members' own records, and the series may have further members that aren't given here. A pair of members is compared in the methods that have both. The methods disagree on it if two put it in opposite orders, each by more than any stated margin, and it's otherwise too close to tell if one is within that margin. Signs are counted likewise. A percentage is null where the mean size is within the margin. Agreement between methods doesn't show that they're right.", "quantities": [{"quantity": "the relaxation volume, in Å³", "methods_and_checks": ["Plane-wave PAW DFT, from supercells' stresses, with each method on its own lattice. Against measurements, and as a share of their mean size, HSE06 missed the volumes of 12 dopants in Si, Ge, GaAs and diamond by 20% on average, the pressure shifts of 16 levels in Si, Ge, GaAs and InP by 19%, and the traceless dipoles of 6 defects in Si and diamond by 26%, with every clear sign right. Most of those levels' shifts are largely the band's own. No other host was checked, and so no oxide or nitride."], "members": [{"member": "Mg on a site of In", "HSE06": -5.8, "DD-r²SCAN": -5.5, "r²SCAN": -6.4, "HSEsol": -5.5}, {"member": "Zn on a site of In", "HSE06": -5.1, "DD-r²SCAN": -4.9, "r²SCAN": -5.8}], "agreement": {"margin": 0.7, "all methods": {"on_each_member's_sign": {"agree": 2, "disagree": 0}, "on_each_pair's_order": {"agree": 0, "disagree": 0, "too_close_to_tell": 1}}, "DD-r²SCAN against HSE06": {"on_each_member's_sign": {"agree": 2, "disagree": 0}, "on_each_pair's_order": {"agree": 0, "disagree": 0, "too_close_to_tell": 1}, "mean_difference": 0.25, "mean_absolute_difference_as_percent_of_the_mean_size": 4.6, "mean_absolute_difference_in_changes_between_members_as_percent_of_their_mean_size": 14.3}, "r²SCAN against HSE06": {"on_each_member's_sign": {"agree": 2, "disagree": 0}, "on_each_pair's_order": {"agree": 0, "disagree": 0, "too_close_to_tell": 1}, "mean_difference": -0.65, "mean_absolute_difference_as_percent_of_the_mean_size": 11.9, "mean_absolute_difference_in_changes_between_members_as_percent_of_their_mean_size": 14.3}}}]}